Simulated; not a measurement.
{"solid": "AlF3", "about": "A crystal that was tested as a rival to conductors in their atomic layer deposition. It may be unstable, or no solid at these temperatures. It was relaxed from 3 structures of databases, of which the lowest goes on, with no shaking. No other forms were searched, so this needn't be the lowest or the usual one.", "method": "Plane-wave PAW DFT, with no Hubbard U or spin–orbit coupling. rev-vdW-DF2 made the structures, and the other functionals are single points on those. Each energy had a search for lower electronic states, and is extrapolated to no smearing. optB88-vdW is close kin to rev-vdW-DF2, so their agreement shows little, and RPBE has no dispersion, which leaves layered and molecular crystals strained or unbound. Every functional's thermal terms come from rev-vdW-DF2's harmonic phonons (by phonopy), at a fixed volume, with no electronic, magnetic or configurational entropy. Melting, sublimation and other changes of phase are ignored.", "lab_check": "This sort of solid hasn't been checked against measurements here.", "formation_in_eV_an_atom": {"from": "solid Al and F₂ as an ideal gas at 1 bar", "static_energy": {"rev-vdW-DF2": -3.675, "r²SCAN+rVV10": -3.912, "optB88-vdW": -3.789, "RPBE": -3.373}, "agreement_on_that": "The methods agree on the sign, and range over 0.54 eV an atom, or 15% of their mean.", "enthalpy_at_298_K": {"rev-vdW-DF2": -3.653, "r²SCAN+rVV10": -3.89, "optB88-vdW": -3.767, "RPBE": -3.351}, "free_energy_at_200_°C": {"rev-vdW-DF2": -3.332, "r²SCAN+rVV10": -3.568, "optB88-vdW": -3.445, "RPBE": -3.029}, "free_energy_at_300_°C": {"rev-vdW-DF2": -3.265, "r²SCAN+rVV10": -3.502, "optB88-vdW": -3.379, "RPBE": -2.963}, "free_energy_at_400_°C": {"rev-vdW-DF2": -3.199, "r²SCAN+rVV10": -3.436, "optB88-vdW": -3.313, "RPBE": -2.897}}, "in_rev-vdW-DF2": {"space_group": "R-3c (167)", "volume_in_Å³_an_atom": 10.92, "shortest_distances_in_Å": {"Al–F": 1.818, "F–F": 2.571}, "structure": {"cell": {"a_Å": 5.062, "b_Å": 5.062, "c_Å": 5.062, "alpha": 57.917, "beta": 57.917, "gamma": 57.917}, "fractional_positions": "Al 0.5000 0.5000 0.5000; Al 0.0000 0.0000 0.0000; F 0.3414 0.1586 0.7500; F 0.8414 0.2500 0.6586; F 0.2500 0.6586 0.8414; F 0.6586 0.8414 0.2500; F 0.1586 0.7500 0.3414; F 0.7500 0.3414 0.1586"}, "other_forms": [{"space_group": "Pm-3m (221)", "higher_by_eV_an_atom": 0.012}, {"space_group": "Pm-3m (221)", "higher_by_eV_an_atom": 0.012}], "phonons": {"atoms_in_the_supercell": 48, "highest_in_cm⁻¹_with_no_LO–TO_splitting": 732, "zero_point_energy_in_eV_an_atom": 0.069, "entropy_at_298_K_in_J/K_a_mole_of_formula_units": 68.4}}, "Kohn–Sham_gap_in_eV_on_the_k-mesh,_which_can_miss_the_band_edges_or_a_crossing": {"rev-vdW-DF2": 7.87, "r²SCAN+rVV10": 8.81, "optB88-vdW": 7.97, "RPBE": 8.16}, "run_times": ["rev-vdW-DF2 relaxation of a crystal, 3 runs (4 to 12 atoms): 5 to 6 s each on 16 vCPUs (AMD EPYC).", "rev-vdW-DF2 single point, with a search for lower electronic states, 3 runs (4 to 12 atoms): 4 to 7 s each on 16 vCPUs (AMD EPYC).", "r²SCAN+rVV10 single point, with a search for lower electronic states (8 atoms): 5 s on 16 vCPUs (AMD EPYC).", "optB88-vdW single point, with a search for lower electronic states (8 atoms): 5 s on 16 vCPUs (AMD EPYC).", "RPBE single point, with a search for lower electronic states (8 atoms): 5 s on 16 vCPUs (AMD EPYC).", "rev-vdW-DF2 forces for phonopy's finite displacements, in the DFT code (48 atoms): 33 s on 16 vCPUs (AMD EPYC)."]}